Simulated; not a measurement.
{"title": "Ordered monolayers of R–PO(OH)₂ (R = octyl) on bare TiN(100)", "method": "Plane-wave PAW DFT in VASP 6.6.1, at 0 K with no vibrations. rev-vdW-DF2 relaxed the structures, and r²SCAN+rVV10, optB88-vdW and BEEF-vdW are single points on those. The three vdW-DFs use VASP's recommended PAW datasets at 500 eV, and r²SCAN+rVV10 harder ones at 600 eV. The single points have real-space projectors, a dipole correction and on a metal a finer mesh of k-points than the relaxations. Smearing is Gaussian, of 0.15 eV on a metal and otherwise 0.03, and energies are extrapolated to none. At each density, rigid molecules with extended chains were packed from random starts, the learned potential PET-MAD-S with D3 relaxed and varied the best of those, and DFT relaxed the lowest few. The free molecule is the lowest of up to four conformers, with its chain extended.", "known_errors": "This kind of calculation missed our marks against measured monolayers, each of which was compared at its measured density, or else at the one with the lowest energy per molecule. For 33 layers the change of work function was off by 0.5 to 0.6 eV (69 to 87%, by the functional), mostly too negative, which is about as poor as guessing one value. Only 8 of those were measured from a clean face, and there rev-vdW-DF2 was off by 0.4 eV (56%). The tilts of 22 were off by 23° (109%), mostly too large. The thicknesses of 13 were off by 18%, and the densities of 18 by 19%, both mostly too small. The energies are unchecked. A second, harder search of 55 random layers found a packing over 0.1 eV lower for 3 of them, by up to 0.3 eV (16%). It moved their changes of work function, which depend strongly on the packing, by about 0.14 eV (12%) on average, and by up to 1.6 eV. Finer k-points moved 16 layers' energies by at most 0.02 eV (0.3% on average). The layer is a perfect crystal with at most three molecules in its cell, on a flat face. So small a cell can space the heads unevenly, which overstates a layer's crowding. A real layer has disordered chains, domains and pinholes, and may rebuild the face, as thiolates do on Cu, Ag and Au by binding adatoms. The search started from the stated form of the head, with acidic protons free to move, so another form may be lower. No barrier to forming the layer, or to its falling apart, was calculated. The energies leave out the entropy that a gas loses on binding, and any solvent, so they don't by themselves say which density forms. ", "face": {"name": "bare TiN(100)", "made": "The slab was cut from the bulk crystal, with 4 atomic layers. The lowest 2 are held at the bulk's places. It keeps the lattice constants of r²SCAN+rVV10, and was relaxed again in each layer's own cell."}, "molecule": {"formula": "C₈H₁₉O₃P", "smiles": "OP(=O)(O)CCCCCCCC", "R": "octyl"}, "equation": "R–PO(OH)₂ → RPO₃* + H₂", "notation": "* marks what is on the face, and a negative energy is downhill from the clean face and the gas. A tilt is from the face's normal, and the thickness runs from the clean face's highest atom to each molecule's highest, both other than H, and is averaged over the cell's molecules. The change of work function is that of the vacuum level over the face, against that under the slab.", "layers": [{"molecules_per_nm²": 4.48, "area_per_molecule_Å²": 22.3, "molecules_in_the_cell": 2, "k_points": "4×10", "energy_of_the_equation_per_molecule_eV": {"rev-vdW-DF2": -3.15, "r²SCAN+rVV10": -3.55, "optB88-vdW": -3.72, "BEEF-vdW": -2.66}, "energy_per_area_in_rev-vdW-DF2_eV_per_nm²": -14.1, "change_of_work_function_eV": {"rev-vdW-DF2": 1.8, "r²SCAN+rVV10": 2.08, "optB88-vdW": 1.86, "BEEF-vdW": 1.97}, "work_function_of_the_clean_slab_eV": {"rev-vdW-DF2": 3.19, "r²SCAN+rVV10": 2.79, "optB88-vdW": 3.18, "BEEF-vdW": 3.14}, "tilt_of_each_tail_degrees": [35, 44], "thickness_Å": 10.8, "gauche_bonds_within_the_cell's_tails": 0, "each_molecule's_bonds_to_the_face_Å": ["O–Ti 1.85, O–Ti 1.86", "O–Ti 1.93, O–Ti 1.94, O–Ti 1.99"], "packings_relaxed_with_the_potential": 80, "DFT's_other_packings_above_it_eV_per_molecule": [0.07, 0.09]}, {"molecules_per_nm²": 3.74, "area_per_molecule_Å²": 26.8, "molecules_in_the_cell": 1, "k_points": "7×10", "energy_of_the_equation_per_molecule_eV": {"rev-vdW-DF2": -3.26, "r²SCAN+rVV10": -3.66, "optB88-vdW": -3.78, "BEEF-vdW": -2.83}, "energy_per_area_in_rev-vdW-DF2_eV_per_nm²": -12.2, "change_of_work_function_eV": {"rev-vdW-DF2": 0.66, "r²SCAN+rVV10": 0.87, "optB88-vdW": 0.7, "BEEF-vdW": 0.82}, "work_function_of_the_clean_slab_eV": {"rev-vdW-DF2": 3.2, "r²SCAN+rVV10": 2.79, "optB88-vdW": 3.2, "BEEF-vdW": 3.15}, "tilt_of_each_tail_degrees": [48], "thickness_Å": 9.9, "gauche_bonds_within_the_cell's_tails": 0, "each_molecule's_bonds_to_the_face_Å": ["O–Ti 1.96, O–Ti 1.98, O–Ti 2.02"], "packings_relaxed_with_the_potential": 80, "DFT's_other_packings_above_it_eV_per_molecule": [0.14, 0.41]}, {"molecules_per_nm²": 3.2, "area_per_molecule_Å²": 31.2, "molecules_in_the_cell": 2, "k_points": "5×6", "energy_of_the_equation_per_molecule_eV": {"rev-vdW-DF2": -3.58, "r²SCAN+rVV10": -3.97, "optB88-vdW": -4.1, "BEEF-vdW": -3.27}, "energy_per_area_in_rev-vdW-DF2_eV_per_nm²": -11.5, "change_of_work_function_eV": {"rev-vdW-DF2": 0.73, "r²SCAN+rVV10": 0.94, "optB88-vdW": 0.78, "BEEF-vdW": 0.9}, "work_function_of_the_clean_slab_eV": {"rev-vdW-DF2": 3.19, "r²SCAN+rVV10": 2.79, "optB88-vdW": 3.19, "BEEF-vdW": 3.15}, "tilt_of_each_tail_degrees": [51, 59], "thickness_Å": 9.2, "gauche_bonds_within_the_cell's_tails": 0, "each_molecule's_bonds_to_the_face_Å": ["O–Ti 2.01, O–Ti 2.01, O–Ti 2.01", "O–Ti 1.97, O–Ti 2.03, O–Ti 2.03"], "packings_relaxed_with_the_potential": 80, "DFT's_other_packings_above_it_eV_per_molecule": [0.02, 0.04]}], "between_the_densities": {"molecules_per_nm²_with_the_lowest_energy_per_molecule": {"rev-vdW-DF2": 3.2, "r²SCAN+rVV10": 3.2, "optB88-vdW": 3.2, "BEEF-vdW": 3.2}, "one_density_is_within_0.05_eV_of_the_lowest_in_every_method": true, "energy_of_each_added_molecule_eV": {"from 3.20 to 3.74 per nm²": {"rev-vdW-DF2": -1.4, "r²SCAN+rVV10": -1.8, "optB88-vdW": -1.9, "BEEF-vdW": -0.2}, "from 3.74 to 4.48 per nm²": {"rev-vdW-DF2": -2.6, "r²SCAN+rVV10": -3.0, "optB88-vdW": -3.4, "BEEF-vdW": -1.8}}, "note": "An added molecule's energy is a small difference between two layers, which magnifies their errors several times."}, "structure_of_one_layer": {"molecules_per_nm²": 4.48, "cell_Å": [[-0.0, 10.77, 0.0], [-4.142, -0.828, 0.0], [0.0, 0.0, 36.0]], "atoms_Å": ["Ti -0.41 2.07 1.00 held", "N -2.49 1.66 1.00 held", "Ti -2.49 1.66 3.11 held", "N -0.41 2.07 3.11 held", "Ti -0.42 2.07 5.25", "N -2.49 1.66 5.28", "Ti -2.48 1.63 7.54", "N -2.89 3.77 7.30", "Ti -2.90 3.73 1.00 held", "N -0.83 4.14 1.00 held", "Ti -0.83 4.14 3.11 held", "N -2.90 3.73 3.11 held", "Ti -2.90 3.73 5.24", "N -0.83 4.14 5.28", "Ti -0.85 4.17 7.52", "N -1.24 6.21 7.29", "Ti -3.73 7.87 1.00 held", "N -1.66 8.28 1.00 held", "Ti -1.66 8.28 3.11 held", "N -3.73 7.87 3.11 held", "Ti -3.72 7.87 5.18", "N -1.65 8.29 5.22", "Ti -1.63 8.29 7.30", "N -2.07 -0.40 7.31", "Ti -2.07 -0.41 1.00 held", "N 0.00 0.00 1.00 held", "Ti 0.00 0.00 3.11 held", "N -2.07 -0.41 3.11 held", "Ti -2.08 -0.38 5.21", "N -0.00 0.01 5.28", "Ti 0.00 -0.05 7.52", "N -0.43 2.02 7.30", "Ti -1.24 6.21 1.00 held", "N -3.31 5.80 1.00 held", "Ti -3.31 5.80 3.11 held", "N -1.24 6.21 3.11 held", "Ti -1.24 6.19 5.21", "N -3.31 5.79 5.27", "Ti -3.33 5.84 7.53", "N -3.72 7.88 7.15", "O 1.44 2.61 9.38", "P 0.45 3.44 10.35", "O 1.11 4.52 11.13", "O -0.66 4.00 9.35", "C -0.29 2.19 11.41", "C 0.68 1.72 12.50", "C -0.00 0.81 13.52", "C 0.95 0.30 14.60", "C 0.29 -0.63 15.61", "C 1.25 -1.18 16.68", "C 0.57 -2.12 17.67", "C 1.52 -2.71 18.72", "H -0.65 1.35 10.79", "H -1.18 2.69 11.85", "H 1.53 1.19 12.03", "H 1.10 2.60 13.02", "H -0.83 1.36 14.00", "H -0.47 -0.05 13.00", "H 1.40 1.16 15.13", "H 1.80 -0.23 14.12", "H -0.55 -0.10 16.11", "H -0.17 -1.49 15.08", "H 2.08 -1.70 16.18", "H 1.70 -0.33 17.23", "H 0.09 -2.95 17.11", "H -0.25 -1.59 18.17", "H 0.98 -3.39 19.40", "H 2.34 -3.28 18.24", "H 1.98 -1.91 19.33", "O -4.00 9.22 9.39", "P -3.13 7.98 9.83", "O -3.47 6.51 9.33", "O -1.74 8.27 9.24", "C -3.03 7.87 11.61", "C -2.16 6.66 12.01", "C -1.86 6.62 13.50", "C -1.11 5.34 13.90", "C -0.72 5.31 15.37", "C 0.04 4.05 15.79", "C 0.43 4.05 17.27", "C 1.20 2.79 17.69", "H -4.05 7.80 12.03", "H -2.60 8.83 11.95", "H -2.67 5.74 11.70", "H -1.21 6.67 11.44", "H -1.26 7.50 13.80", "H -2.80 6.68 14.08", "H -0.20 5.24 13.26", "H -1.74 4.47 13.65", "H -0.09 6.20 15.60", "H -1.63 5.42 16.00", "H -0.59 3.16 15.57", "H 0.95 3.94 15.17", "H -0.48 4.15 17.89", "H 1.04 4.95 17.48", "H 1.50 2.83 18.75", "H 0.59 1.89 17.54", "H 2.12 2.68 17.09"]}, "run_times": ["rev-vdW-DF2 relaxation of a molecule in VASP, with the learned potential PET-MAD-S choosing the steps, 4 runs (31 atoms): 406 to 775 s each on 32 vCPUs (AMD EPYC).", "single points of a molecule in VASP, in rev-vdW-DF2, optB88-vdW, BEEF-vdW (31 atoms): 419 s on 32 vCPUs (AMD EPYC).", "single points of a molecule in VASP, in r²SCAN+rVV10 (31 atoms): 472 s on 32 vCPUs (AMD EPYC).", "rev-vdW-DF2 relaxation of a molecule in VASP, with the learned potential PET-MAD-S choosing the steps (2 atoms): 160 s on 8 vCPUs (AMD EPYC).", "single points of a molecule in VASP, in rev-vdW-DF2, optB88-vdW, BEEF-vdW (2 atoms): 206 s on 8 vCPUs (AMD EPYC).", "single points of a molecule in VASP, in r²SCAN+rVV10 (2 atoms): 183 s on 8 vCPUs (AMD EPYC).", "search over packings with the learned potential PET-MAD-S and D3, 2 runs (98 to 114 atoms): 458 to 542 s each on 32 vCPUs (AMD EPYC).", "rev-vdW-DF2 relaxation in VASP, with the learned potential PET-MAD-S choosing the steps, 11 runs (53 to 114 atoms): 1,001 to 5,447 s each on 32 vCPUs (AMD EPYC, Intel Xeon).", "rev-vdW-DF2 relaxation in VASP, with the learned potential PET-MAD-S choosing the steps, 5 runs (24 to 40 atoms): 1,877 to 3,045 s each on 16 vCPUs (AMD EPYC, Intel Xeon).", "single points in VASP, in rev-vdW-DF2, optB88-vdW, BEEF-vdW, 5 runs (53 to 114 atoms): 1,671 to 4,757 s each on 32 vCPUs (AMD EPYC, Intel Xeon).", "single points in VASP, in rev-vdW-DF2, optB88-vdW, BEEF-vdW, 3 runs (24 to 40 atoms): 2,056 to 4,457 s each on 16 vCPUs (AMD EPYC).", "single points in VASP, in r²SCAN+rVV10, 6 runs (24 to 114 atoms): 2,688 to 11,643 s each on 32 vCPUs (AMD EPYC).", "single points in VASP, in rev-vdW-DF2, with spin, 3 runs (53 to 114 atoms): 633 to 1,936 s each on 32 vCPUs (AMD EPYC).", "search over packings with the learned potential PET-MAD-S and D3 (53 atoms): 185 s on 16 vCPUs (Intel Xeon)."]}